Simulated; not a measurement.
{"formula": "Ba3Ni2Al2", "space_group": "Pbcm", "property": "orbital make-up of the electronic states", "method": {"name": "r²SCAN, with Löwdin's projections of the states", "program": "our DFT code", "known_error": "In our tests on 61 crystals, our DFT code and VASP agreed within 0.05 eV on a centre and 1 point on a share nine times in ten, but another choice of orbitals often changes a share by 10 to 60% of itself, and typically moves a centre by 0.1 eV, or by 0.3 for an early metal's d and 0.7 for a metal's p."}, "notes": ["Our DFT code projects the states on free atoms' orbitals, made orthogonal by Löwdin's method, and our own script averages over energy, so counts and shares are approximate.", "A shell's centre is the mean energy of the middle 80% of its filled states, over all its element's atoms, and its marks are the means around their 10% and 90% points. Its count includes its share of the bonds, so a formally empty shell has one too.", "Energies are from the Fermi level, and states are counted down to −12 eV, or −17 for Ba 5p and Al 3p. A shell may have gaps between its marks, so its centre is a mean and needn't be a level. Weight in a distant band can pull a mark far out, and the centre too.", "Densities of states are of both spins, and are converged to about 5%, except beside narrow peaks and in dips. Those at the Fermi level are averaged over about 0.1 eV, so beside a steep edge they take in its tail.", "The rest of the states lies in shells that aren't named, such as most elements' outer s, or in no orbital, as between the atoms. Most metals' empty p shells aren't projected on, so their neighbours' counts and shares take in part of that weight.", "The empty d shell of Ba is projected on for the shares, and not for the counts.", "The d shell of Ba is wide enough to take in part of the neighbours' states, so its weight at the Fermi level can be too high.", "These states are calculated without spin–orbit coupling, which would split Ba 5p."], "caution": "The crystal's structure or ground state is in some doubt; see the notes after the results.", "values": {"filled_shells": {"Ba 5p": {"electrons_per_atom": 5.9, "centre_eV": -13.91, "lower_mark_eV": -14.5, "upper_mark_eV": -13.5}, "Ni 3d": {"electrons_per_atom": 9.0, "centre_eV": -1.45, "lower_mark_eV": -2.1, "upper_mark_eV": -0.8}, "Al 3p": {"electrons_per_atom": 2.9, "centre_eV": -1.51, "lower_mark_eV": -5.1, "upper_mark_eV": -0.2}}, "states_at_the_fermi_level_per_eV_per_atom": 0.72, "mean_states_per_eV_per_atom_in_ranges_from_the_fermi_level": {"−1.5 to 0 eV": 1.58, "−0.3 to 0 eV": 0.95, "0 to 0.3 eV": 0.65, "0 to 1.5 eV": 0.72}, "shares_at_the_fermi_level_percent": {"Ba 5d": 35, "Al 3p": 34, "Ni 3d": 21, "the rest": 10}, "states_at_the_fermi_level_per_eV_per_atom_of_its_element": {"Ba 5d": 0.59, "Ni 3d": 0.53, "Al 3p": 0.85}}, "structure": {"cell": {"a": 6.484, "b": 8.856, "c": 13.347}, "sites": [["Ba", "4d", 0.1978, 0.2252, 0.25], ["Ba", "8e", 0.342, 0.6026, 0.5933], ["Ni", "8e", 0.0976, 0.5275, 0.0822], ["Al", "4c", 0.1032, 0.25, 0], ["Al", "4d", 0.2586, 0.5781, 0.25]], "relaxed_in": "r²SCAN", "starting_structure": "a guess, made by putting other elements into a known structure and scaling its cell"}, "ground_state": {"method": "r²SCAN", "program": "our DFT code", "energy_above_hull_meV_per_atom": 300, "magnetic_order": "none"}, "notes_on_the_results": {"notes": ["Within 1.5 eV of the Fermi level the density of states, per eV and atom and averaged over about 0.1 eV, is highest (3.90) at −1.30 eV. It stays above half of that from −1.53 to −1.07 eV, which reaches beyond those 1.5 eV. Within 1.5 eV of the Fermi level it is lowest (0.52) at +0.50 eV.", "The remaining notes are on the crystal's structure and ground state.", "The crystal's relaxation moved far from the starting structure."]}, "run_times": {"this_property": ["Our DFT code, r²SCAN single point with density of states, 2 runs (28 atoms, 72 k-points, 400-point k-mesh for the density of states): 2.6 to 3.0 min each on 16 vCPUs (Intel Xeon).", "Of these, the runs added for the analysis of the shells (methods run: r²SCAN) used 47 vCPU-minutes.", "Of these, the runs added for the analysis of the Fermi level (methods run: r²SCAN) used 41 vCPU-minutes.", "A calculation may also rest on runs that weren't added for it."]}}